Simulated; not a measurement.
{"film": "amorphous In–Ga–Zn oxide (In:Ga:Zn = 2:1:2)", "defect": "an oxygen vacancy", "series": "Oxygen vacancies in amorphous In–Ga–Zn oxide (In:Ga:Zn = 2:1:2), from site to site", "method": "Plane-wave PAW DFT in our DFT code, at the one k-point (¼, ¼, ¼) and at the film's own fixed lattice. r²SCAN found the structures, with the middle of a smooth cutoff at 330 eV in the searches and then at 540 eV. HSE06, DD-PBE0 and HISS are single points at those structures, at 510 eV. DD-PBE0 has 1/ε∞ = 0.265 of exact exchange, by the film's calculated ε∞, and HISS is a double range-separated hybrid. An even number of electrons was relaxed without spin, and then tested for a lower magnetic state in r²SCAN, but in the hybrids only at saddles with a narrow gap. \"HSE06, relaxed\" is no single point, but has each structure converged again in HSE06. At each charge DFT relaxed starting structures about the site, and for a full shell that stayed there a learned potential proposed more. The lowest form at the site was taken, which needn't be the lowest in the cell. Where hops were searched, it then settled, step by step, into any lower minimum that it reaches with its electrons kept, either over less than 0.2 eV or, if that minimum is no hop away, by a way no higher than its lowest hop. Values are for the settled form unless they say otherwise. A vacancy lies at that O site of the perfect film which is left over when all O are matched to those by the least movement, so it can move while trapped electrons stay on some of the same metals. An ionised one often settles at another site, and its main level then includes that move. Annealing, which wasn't done, would let an ionised one find lower sites and the glass close up further about it, and so raise its levels. A hop moves an O or H by over 1.5 Å to another site, or changes what an H is bonded to. It keeps any trapped electrons at every minimum and saddle on its way, and in r²SCAN has a barrier back of at least 0.15 eV. Its barrier is r²SCAN's highest saddle over the start, with no zero-point energy or correction for images. Where it has several, those within 0.1 eV of that one were tested too, and some lower ones, as where its prefactor is large. Its rate adds the waiting time over any of them that lengthens the wait by a quarter or more in some method. An untested one may still be the slowest. A rate is along that one way, and counts no time in any minimum but the start. A hop's end may fall further. A single hop may be undone, so these aren't the activation energies of diffusion. Climbing-image nudged elastic bands (NEBs) ran towards the likeliest neighbouring minima. A saddle was sought at each hump, and any that converged was relaxed down both sides, until saddles, or NEBs with no hump, joined the two ends, or a few rounds had run. The lowest hops found are given, with each sort of end in turn. Rates are from harmonic transition-state theory with quantum modes and no thermal expansion, times Skodje and Truhlar's tunnelling factor for a parabolic barrier. A prefactor is one saddle's rate divided by exp(−barrier/kT), so it includes the zero-point energy, which the barrier leaves out. Every method's rate has r²SCAN's prefactor, in which any other mode within 15 cm⁻¹ of zero counts as 15. The modes are the whole cell's, at the lower cutoff. Structures and charges are r²SCAN's. In, Ga and Zn count as bonded to O within 2.65, 2.35 and 2.5 Å, and to H within 2.45, 2.2 and 2.25. A bond to O is broken or made if it passes that by 0.15 Å on both sides. Coordinates are in Å from the O, the vacant site, the H or the middle of two H.", "film's_making": "The film is modelled by 7 cubic, periodic and stoichiometric cells of 161 atoms, with no surface and no hydrogen of their own. A learned potential cooled each from a melt, at 10 K/ps from 1,900 to 700 K, at no pressure. 1 more of this film's cells was dropped for beginning to crystallise. r²SCAN relaxed the cells to zero pressure, though a cube keeps a shear stress of about 1 GPa, and aged them: it put a vacancy (neutral, and +2) or a proton at each O, or a hydride beside each metal atom, relaxed, undid that and relaxed again, and kept any form that was over 0.04 eV lower with no O–O or metal–metal bond. A wider search can still find lower ones. A sputtered or ALD film isn't made so, and its structure may differ.", "known_errors": "At 34 sites r²SCAN's search was repeated with twice the effort and another seed. Of their 50 lowest barriers, 37 stayed within 0.05 eV. The rest moved by a median of 24%, and three several-fold, mostly as the defect began in another form. At the full cutoff and with opposite finite differences, 12 hops' r²SCAN prefactors moved by 0.08 of a decade (root mean square; 20%), but the harmonic approximation itself wasn't tested. Converged again in cells eight times as large, in r²SCAN at the lower cutoff, 61 barriers moved by 0.10 eV (root mean square; 12% of their mean), and most where the defect rearranges the film widely. Nine more had saddles whose filled level lay over r²SCAN's conduction edge or within 0.3 eV of it, and at least four of those ionised. Even with their electrons kept at the defect, the nine fell by 25% on average (17% in HSE06 at those structures), and two by over 75%. At the same structures, 31 r²SCAN barriers differed in VASP by 0.05 eV (root mean square; 6%). Against the RPA at the same structures, 36 barriers of defects with H were on average 12% lower in r²SCAN, and 7 to 8% in HSE06 and DD-PBE0, while HISS's scattered by 12%. For 24 of bare vacancies, the root mean square difference was 5% in HSE06 and DD-PBE0, 10% in r²SCAN and 14% in HISS. ", "lab_check": "We found no measured barrier or rate that is known to be this defect's, so these values are unchecked. Models of films' anneals and transistors' drift that were built on like calculations have missed their tests against measurements.", "cell": {"atoms": "In28 Ga14 Zn28 O91", "side_Å": 12.62, "film's_density_g/cm³": 6.03}, "site": "cell 3, site 115 (In3Ga), an O that was chosen at random, apart from its cell's others", "charges": [{"charge": "+2", "start": {"vacant_O_site_in_the_perfect_film,_which_isn't_the_chosen_one": {"its_metals_(and_how_many_O_each_has)": "Zn at 1.97 Å (4 O), In at 2.06 Å (5 O), In at 2.22 Å (6 O), In at 2.35 Å (6 O)", "Bader_charge_e": -1.27, "electron's_potential_energy_over_the_mean_at_O_eV": 0.1}}, "search": "19 relaxations at neighbouring places, 41 NEBs and 42 saddles", "hops": [{"hop": "the vacancy moves", "saddles_on_the_way": 1, "film's_change": {"furthest_move": "O by 1.93 Å", "move_over_0.5_Å": "2 O, 2 Zn and 1 In", "bonds_broken": "1 In–O and 2 Zn–O", "bonds_made": "3 In–O and 1 Zn–O"}, "saddle": {"its_unstable_mode_moves_most": "O", "moving_O's_metals": "Zn at 1.87 Å (4 O), In at 1.97 Å (4 O)", "atoms_within_3.5_Å_of_the_moving_O_xyz": "O 0.00 0.00 0.00; Zn 0.24 -1.84 -0.24; In 0.88 0.94 1.50; O -1.17 -1.89 -1.69; In -1.09 -0.04 -2.58; O 0.07 2.81 0.78; In 1.00 2.33 -1.49; Zn -2.86 0.33 0.64; O 1.07 0.09 -2.77; O -0.93 1.96 -2.05; O -3.02 0.05 -1.26; O 2.07 -2.36 -0.97; In 2.88 -0.63 -1.74; O -1.29 -2.00 2.49; O 0.09 0.80 3.41", "imaginary_wavenumber_cm⁻¹": 121}, "end": {"metals_about_the_emptied_site": "InGaZn2"}, "end_over_the_start_eV": {"r²SCAN": -0.13, "HSE06": -0.09, "DD-PBE0": -0.08, "HISS": -0.02, "HSE06, relaxed": -0.1}, "barrier_eV": {"r²SCAN": 0.41, "HSE06": 0.44, "DD-PBE0": 0.44, "HISS": 0.47, "HSE06, relaxed": 0.43}, "barrier's_range_across_methods": {"eV": 0.06, "percent_of_their_mean": 14}, "zero-point_change_eV": 0.0, "rates": {"100 °C": {"prefactor_THz": 6.9, "log10_of_the_rate_per_second": {"r²SCAN": 7.2, "HSE06": 6.9, "DD-PBE0": 6.9, "HISS": 6.4, "HSE06, relaxed": 7.0}, "range_in_decades": 0.8}, "250 °C": {"prefactor_THz": 7.1, "log10_of_the_rate_per_second": {"r²SCAN": 8.9, "HSE06": 8.6, "DD-PBE0": 8.6, "HISS": 8.3, "HSE06, relaxed": 8.7}, "range_in_decades": 0.6}, "400 °C": {"prefactor_THz": 7.2, "log10_of_the_rate_per_second": {"r²SCAN": 9.8, "HSE06": 9.6, "DD-PBE0": 9.6, "HISS": 9.3, "HSE06, relaxed": 9.6}, "range_in_decades": 0.5}}}, {"hop": "the vacancy moves", "saddles_on_the_way": 2, "at_the_highest": "a rearrangement on the way", "film's_change": {"furthest_move": "O by 1.58 Å", "move_over_0.5_Å": "6 O, 1 Ga and 1 In", "bonds_broken": "2 In–O, 1 Ga–O and 2 Zn–O", "bonds_made": "2 In–O, 2 Ga–O and 2 Zn–O"}, "saddle": {"its_unstable_mode_moves_most": "O", "moving_O's_metals": "In at 2.10 Å (5 O), In at 2.12 Å (5 O), In at 2.23 Å (6 O)", "atoms_within_3.5_Å_of_the_moving_O_xyz": "O 0.00 0.00 0.00; In 0.21 -1.94 -0.77; In -1.61 1.29 -0.48; In 1.84 0.05 1.27; O 0.15 0.48 2.68; O 2.01 -1.96 0.55; O -1.53 -1.40 -1.99; In -1.71 -0.34 2.39; O -0.82 1.47 -2.49; Ga 1.13 1.32 -2.45; O -0.65 2.94 0.45; O 2.20 2.15 0.74; O 2.70 0.78 -1.68; O -2.56 1.51 1.72", "imaginary_wavenumber_cm⁻¹": 105}, "end": {"metals_about_the_emptied_site": "In3Ga"}, "end_over_the_start_eV": {"r²SCAN": 0.34, "HSE06": 0.41, "DD-PBE0": 0.43, "HISS": 0.61, "HSE06, relaxed": 0.4}, "barrier_eV": {"r²SCAN": 0.58, "HSE06": 0.62, "DD-PBE0": 0.62, "HISS": 0.66, "HSE06, relaxed": 0.61}, "barrier's_range_across_methods": {"eV": 0.08, "percent_of_their_mean": 13}, "zero-point_change_eV": -0.02, "rates": {"100 °C": {"prefactor_THz": 38.0, "log10_of_the_rate_per_second": {"r²SCAN": 5.7, "HSE06": 5.3, "DD-PBE0": 5.2, "HISS": 4.7, "HSE06, relaxed": 5.4}, "range_in_decades": 1.1}, "250 °C": {"prefactor_THz": 37.0, "log10_of_the_rate_per_second": {"r²SCAN": 8.0, "HSE06": 7.6, "DD-PBE0": 7.6, "HISS": 7.2, "HSE06, relaxed": 7.7}, "range_in_decades": 0.8}, "400 °C": {"prefactor_THz": 37.0, "log10_of_the_rate_per_second": {"r²SCAN": 9.2, "HSE06": 9.0, "DD-PBE0": 8.9, "HISS": 8.6, "HSE06, relaxed": 9.0}, "range_in_decades": 0.6}}, "notes": ["In HISS there is little or no barrier back, so the end wouldn't last."]}, {"hop": "the vacancy moves", "saddles_on_the_way": 1, "film's_change": {"furthest_move": "O by 2.19 Å", "move_over_0.5_Å": "5 O and 2 In", "bonds_broken": "2 In–O and 2 Zn–O", "bonds_made": "3 In–O, 1 Ga–O and 2 Zn–O"}, "saddle": {"its_unstable_mode_moves_most": "O", "moving_O's_metals": "In at 2.14 Å (5 O), In at 2.17 Å (6 O), In at 2.19 Å (6 O)", "atoms_within_3.5_Å_of_the_moving_O_xyz": "O 0.00 0.00 0.00; In 1.96 -0.79 0.33; In 0.07 2.13 0.43; In -2.07 -0.18 -0.69; O -1.91 1.82 -0.14; O 2.22 1.41 0.43; Zn -0.77 -1.94 1.71; O 1.06 -2.50 1.09; O -2.14 -2.01 0.29; O 0.61 2.54 -1.62; O -1.60 -0.55 2.79; O -1.30 -1.94 -2.31; In 0.50 1.04 -3.12; In -0.17 0.71 3.40", "imaginary_wavenumber_cm⁻¹": 93}, "end": {"metals_about_the_emptied_site": "In3"}, "end_over_the_start_eV": {"r²SCAN": -0.56, "HSE06": -0.52, "DD-PBE0": -0.52, "HISS": -0.42, "HSE06, relaxed": -0.54}, "barrier_eV": {"r²SCAN": 0.61, "HSE06": 0.65, "DD-PBE0": 0.66, "HISS": 0.73, "HSE06, relaxed": 0.65}, "barrier's_range_across_methods": {"eV": 0.13, "percent_of_their_mean": 19}, "zero-point_change_eV": -0.02, "rates": {"100 °C": {"prefactor_THz": 6.9, "log10_of_the_rate_per_second": {"r²SCAN": 4.7, "HSE06": 4.1, "DD-PBE0": 4.0, "HISS": 2.9, "HSE06, relaxed": 4.1}, "range_in_decades": 1.7}, "250 °C": {"prefactor_THz": 6.7, "log10_of_the_rate_per_second": {"r²SCAN": 7.0, "HSE06": 6.6, "DD-PBE0": 6.5, "HISS": 5.8, "HSE06, relaxed": 6.6}, "range_in_decades": 1.2}, "400 °C": {"prefactor_THz": 6.6, "log10_of_the_rate_per_second": {"r²SCAN": 8.3, "HSE06": 8.0, "DD-PBE0": 7.9, "HISS": 7.3, "HSE06, relaxed": 8.0}, "range_in_decades": 1.0}}}]}, {"charge": "0", "start": {"vacant_O_site_in_the_perfect_film": {"its_metals_(and_how_many_O_each_has)": "Ga at 1.89 Å (5 O), In at 2.15 Å (6 O), In at 2.26 Å (6 O), In at 2.28 Å (6 O)", "Bader_charge_e": -1.29, "electron's_potential_energy_over_the_mean_at_O_eV": -0.03}, "trapped_electrons": {"of_the_highest_filled_level": "Ga with 3 O has 21% (and gains 0.68 e), In with 4 O has 13% (and gains 0.48 e)", "closest_of_those_metals": "Ga–In at 2.70 Å, against 3.12 in the perfect film"}}, "search": "13 relaxations at neighbouring places, 14 NEBs and 15 saddles", "ionising": "It can give electrons to the conduction band. In r²SCAN the lowest such way found has its top 0.11 eV over the start. That is only an upper bound, and has no rate, since the band lies well over its true edge at this k-point.", "hops": "None with a converged saddle and its electrons trapped all the way was found within about 3.5 eV, which doesn't show that there is none."}], "note_on_the_runs": "A run of rough relaxations has up to four, with the time of all and the steps of the longest.", "run_times": ["rough r²SCAN relaxations of a search, in our DFT code, 10 runs (160 atoms): 84 to 540 s each on 8 vCPUs (AMD EPYC).", "rough r²SCAN bands, with their saddles and descents, in our DFT code, 55 runs (160 atoms): 88 to 1,618 s each on 8 vCPUs (AMD EPYC).", "r²SCAN saddle search and single point, in our DFT code, 4 runs (160 atoms): 271 to 383 s each on 8 vCPUs (AMD EPYC).", "single points in HSE06, DD-PBE0, HISS, with the search for lower states, in our DFT code, 6 runs (160 atoms): 34 to 43 s each on one H200.", "HSE06 saddle search and single point, in our DFT code, 3 runs (160 atoms): 25 to 31 s each on one H200.", "r²SCAN relaxation and single point, in our DFT code, 3 runs (160 atoms): 212 to 242 s each on 8 vCPUs (AMD EPYC).", "HSE06 relaxation and single point, in our DFT code, 3 runs (160 atoms): 22 to 30 s each on one H200.", "the whole cell's rough r²SCAN force constants, by finite differences, in our DFT code, 4 runs (160 atoms): 146 to 206 s each on one H200."]}